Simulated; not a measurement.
{"series": "Adsorption of HfCp2Me2 on TiN(111)", "what_changes": "how the surface is ended", "about": "These values are gathered from the members' own records, and the series may have further members that aren't given here. A pair of members is compared in the methods that have both. The methods disagree on it if two put it in opposite orders, each by more than any stated margin, and it's otherwise too close to tell if one is within that margin. Signs are counted likewise. A percentage is null where the mean size is within the margin. Agreement between methods doesn't show that they're right.", "quantities": [{"quantity": "adsorption energy, in eV", "methods_and_checks": ["Plane-wave PAW DFT, with one adsorbate in a periodic slab's cell. A learned potential proposed the poses, r²SCAN+rVV10 relaxed the best, and the other functionals took its lowest structure, which they relaxed again on metals and left as it was elsewhere, so another form may be lower in them. Each value is for the lowest structure found in which the adsorbate stays whole, counted from the clean slab and the free adsorbate, and is negative for binding. A member that reacted in every start, or in effect in its lowest structure, is missing. Reactions weren't searched for and no barrier was calculated, so a member with no remark on a lower product may be only metastable too. Members can also differ in their cell, as each one's coverage shows, and unlike surfaces in their slab's thickness and in how fully they're ended."], "members": [{"member": "TiN(111), with a full layer of NH in the places of the next N", "note": "1.1 per nm²; no bond to the surface; its class is unchecked against measurements", "r²SCAN+rVV10": -0.79, "rev-vdW-DF2": -0.67, "vdW-DF2": -0.68}, {"member": "TiN(111), with a full layer of O in the places of the next N", "note": "1.1 per nm²; C bonded to the surface's Ti at 2.21 Å, with 3 Ti–N bonds of the slab opened; its class is unchecked against measurements", "r²SCAN+rVV10": -0.78, "rev-vdW-DF2": -0.61, "vdW-DF2": -1.07}, {"member": "TiN(111), with a full layer of O in the places of the next N, and H on one O in three", "note": "1.1 per nm²; no bond to the surface; its class is unchecked against measurements", "r²SCAN+rVV10": -1.02, "rev-vdW-DF2": -0.86, "vdW-DF2": -0.82}], "agreement": {"margin": 0.05, "all methods": {"on_each_member's_sign": {"agree": 3, "disagree": 0}, "on_each_pair's_order": {"agree": 1, "disagree": 2}}, "rev-vdW-DF2 against r²SCAN+rVV10": {"on_each_member's_sign": {"agree": 3, "disagree": 0}, "on_each_pair's_order": {"agree": 2, "disagree": 0, "too_close_to_tell": 1}, "mean_difference": 0.15, "mean_absolute_difference_as_percent_of_the_mean_size": 17.4, "mean_absolute_difference_in_changes_between_members_as_percent_of_their_mean_size": 20.8}, "vdW-DF2 against r²SCAN+rVV10": {"on_each_member's_sign": {"agree": 3, "disagree": 0}, "on_each_pair's_order": {"agree": 1, "disagree": 1, "too_close_to_tell": 1}, "mean_difference": 0.00667, "mean_absolute_difference_as_percent_of_the_mean_size": 23.2, "mean_absolute_difference_in_changes_between_members_as_percent_of_their_mean_size": 204.2}}}]}